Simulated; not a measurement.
{"subject": "a clean grain boundary", "material": "Si (diamond)", "boundary": "Σ17 (223)[1-10] symmetric tilt boundary", "method": "Plane-wave PAW DFT in our DFT code, at 0 K, without vibrations or spin–orbit coupling. The cell is a periodic bicrystal of 176 atoms, with two equivalent boundaries about 15 Å apart. r²SCAN relaxed its atoms (to 0.01 eV/Å, from a shaken start in place of the program's test for saddles) and its third vector, with the other two held at r²SCAN's bulk lattice. The boundary's energy is the bicrystal's excess over the perfect crystal, on the same k-points in the plane. The work of separation is the energy to part one boundary into two faces in the same repeat, so it has no plastic work and no larger reconstruction. The faces are as the cut leaves them, and may keep part of the boundary. r²SCAN relaxed the faces on a coarser mesh, and their energy is on the bicrystal's. The values in HSE06 and PBEsol are single points on r²SCAN's structures, scaled evenly to each method's own bulk volume. The bicrystal's mesh has 4 k-points, a Gaussian smearing of 0.01 eV is extrapolated to none, and the smooth cutoff's middle is 450 eV in r²SCAN, 300 eV in HSE06 and 450 eV in PBEsol. The search for lower electronic states was on for these energies.", "search": "Potentials only proposed the structures. 3,621 trials, many with annealing, varied the grains' slide and the boundary's number of atoms, in repeats of up to 2 coincidence cells. Most ran on Tersoff's and Kumagai's potentials for silicon, scaled to this lattice, and the learned potential PET-MAD ranked the best. The first two searches, which were independent, ended on the same energy. r²SCAN relaxed 3 candidates, and this is the lowest that ended soundly, or the simplest within 0.003 J/m² plus 0.7% of it. The cut is the weakest that the potential found among 115 flat and wavy ones, with the two weakest compared in r²SCAN.", "lab_check": "Our energies of semiconductors' boundaries have no lab check, as we found no usable measurement in Si or Ge.", "our_tests": "These are of samples from all our crystals. Of 62 boundaries searched again, about three times as long and from other seeds, 4 fell by 3 to 5% in energy and no other by over 1%. In 30, grains 1.7 times as thick changed the energy by 1.3% on average (at most 6.5%), and the excess volume by 0.03 Å (10% of its mean). Relaxing 13 again, with no symmetry and the program's own tolerances and test for saddles, left 12 within 0.5%, while one grain of the other transformed. On six, VASP's r²SCAN was within 3% of our DFT code's in the work of separation, and in the energy within 4%, or 0.003 J/m² for a twin of 0.02.", "doubts": ["Its work of separation is an upper bound, as a larger repeat or a further search may find a weaker cut.", "Some of these results are doubtful; see the notes after them."], "geometry": {"relation": "The upper grain is the lower one turned by 180° about the boundary's normal.", "disorientation_deg": 61.9, "lower_grain's_directions": {"x": "[1-10]", "y": "[33-4]"}, "r²SCAN_lattice_constants_A": [5.444, 5.444, 5.444], "in_series": ["symmetric tilt about [1-10], at 86.6° (the tilt angle, which is 0° on (001))"]}, "boundary_energy_J_m2": {"r²SCAN": 0.498, "HSE06": 0.48, "PBEsol": 0.415}, "work_of_separation_J_m2": {"r²SCAN": 2.72, "HSE06": 2.76, "PBEsol": 2.59}, "agreement": "The methods agree on the sign of the boundary's energy, and span 17% of r²SCAN's value. The methods agree on the sign of the work of separation, and span 6% of r²SCAN's value.", "r²SCAN_plain_faces": {"about": "r²SCAN relaxed the perfect crystal's slab, 14 Å thick or more and in its smallest repeat, at the flat cut on this plane that the potential found weakest. Where the grains' planes differ, it's the mean of their two slabs. The work to those faces is the work of that cleaving less the boundary's energy.", "work_of_cleaving_the_perfect_crystal_J_m2": 3.04, "work_of_separation_to_those_faces_J_m2": 2.54}, "r²SCAN_form": {"about": "A bond joins atoms within 2.95 Å. An atom is disturbed if its nearest shells, of twelve or more atoms, lie, as a root mean square, over a tenth of the shortest bond from their places in either grain. A hole's radius is the distance from its middle to the nearest nucleus. Counts are for one boundary.", "excess_volume_A3_per_A2": 0.22, "repeat_in_coincidence_cells": 2, "repeat's_area_A2": 122.2, "the_boundary's_plane_is": "no mirror or glide plane", "disturbed_atoms_per_nm2": 40.9, "net_bonds_missing_per_nm2": 0.0, "bonds_cut_in_separation_per_nm2": 11.5, "shortest_distances_A": {"bicrystal": {"Si–Si": 2.27}, "bulk": {"Si–Si": 2.36}}, "roomiest_hole's_radius_A": {"bicrystal": 2.86, "bulk": 2.36}}, "r²SCAN_sites": {"about": "The 12 most disturbed of the boundary's unlike sites, and then the bulk's.", "columns": ["element", "height_over_the_boundary_A", "in_each_repeat", "bonds", "shortest_bond_A", "mean_bond_A", "voronoi_volume_A3"], "rows": [["Si", -1.24, 2, 4, 2.35, 2.36, 21.9], ["Si", 0.76, 2, 4, 2.36, 2.4, 22.2], ["Si", -2.7, 2, 4, 2.34, 2.38, 20.6], ["Si", -0.1, 2, 4, 2.29, 2.33, 18.6], ["Si", -0.3, 1, 4, 2.35, 2.39, 21.3], ["Si", -0.33, 1, 4, 2.39, 2.41, 21.6], ["Si", -1.61, 1, 4, 2.38, 2.4, 22.4], ["Si", -1.68, 1, 4, 2.35, 2.36, 19.9], ["Si", -0.48, 1, 4, 2.33, 2.35, 21.0], ["Si", 0.41, 2, 4, 2.34, 2.37, 21.4], ["Si", -0.48, 1, 4, 2.33, 2.35, 21.0], ["Si", -1.06, 2, 4, 2.3, 2.36, 20.4], ["Si", "bulk", null, 4, 2.36, 2.36, 20.2]]}, "band_edges_eV": {"about": "The bicrystal's levels are of its sampled k-points alone, which can miss their extremes by tenths of an eV, and a level within about 0.05 eV of an edge can't be told from it. The grains' edges are the perfect crystal's, aligned by the potentials at the atoms in their middles, and where the grains differ, the edge nearer to midgap is taken, and their offset alone narrows the cell's gap. A level beyond its edge, or a gap wider than the crystal's, comes from that sampling or the thin grains, and means only that no level was found in the gap there.", "r²SCAN": {"gap": 0.99, "the_perfect_crystal's_gap": 0.8, "highest_filled_level_over_the_valence_edge": -0.13, "lowest_empty_level_over_the_conduction_edge": 0.06}, "HSE06": {"gap": 1.34, "the_perfect_crystal's_gap": 1.14, "highest_filled_level_over_the_valence_edge": -0.12, "lowest_empty_level_over_the_conduction_edge": 0.08}, "PBEsol": {"gap": 0.68, "the_perfect_crystal's_gap": 0.5, "highest_filled_level_over_the_valence_edge": -0.13, "lowest_empty_level_over_the_conduction_edge": 0.06}}, "r²SCAN_other_forms": [{"repeat_in_coincidence_cells": 2, "boundary_energy_J_m2": 0.508, "excess_volume_A3_per_A2": 0.2}, {"repeat_in_coincidence_cells": 2, "boundary_energy_J_m2": 0.511, "excess_volume_A3_per_A2": 0.29}], "r²SCAN_structure": {"about": "The relaxed bicrystal, in Cartesian Å. One boundary lies at z = 14.74, and the other at about 0.", "cell": [[7.699, 0.0, 0.0], [0.0, 15.873, 0.0], [0.0, 0.0, 29.488]], "atoms": ["Si 5.71 4.65 0.41", "Si 1.99 4.65 0.41", "Si 5.08 6.93 0.76", "Si 2.61 6.93 0.76", "Si 0.00 1.52 1.38", "Si 3.85 1.39 1.41", "Si 0.00 3.88 1.42", "Si 3.85 3.70 1.47", "Si 0.00 11.03 2.13", "Si 3.85 11.08 2.14", "Si 1.90 14.33 2.18", "Si 5.80 14.33 2.18", "Si 1.90 0.74 2.51", "Si 5.80 0.74 2.51", "Si 5.72 7.69 2.94", "Si 1.98 7.69 2.94", "Si 3.85 13.31 2.95", "Si 0.00 13.26 2.96", "Si 5.77 10.07 3.13", "Si 1.93 10.07 3.13", "Si 0.00 4.42 3.73", "Si 3.85 4.41 3.75", "Si 0.00 6.78 3.92", "Si 3.85 6.76 4.07", "Si 1.92 1.24 4.73", "Si 5.78 1.24 4.73", "Si 1.92 3.57 4.82", "Si 5.78 3.57 4.82", "Si 3.85 13.77 5.25", "Si 0.00 13.77 5.25", "Si 5.79 10.53 5.52", "Si 1.91 10.53 5.52", "Si 3.85 0.24 5.61", "Si 0.00 0.25 5.62", "Si 5.78 12.82 6.20", "Si 1.92 12.82 6.20", "Si 0.00 7.26 6.29", "Si 3.85 7.25 6.38", "Si 3.85 9.61 6.49", "Si 0.00 9.59 6.58", "Si 1.92 4.03 7.11", "Si 5.78 4.03 7.11", "Si 1.91 6.35 7.38", "Si 5.79 6.35 7.38", "Si 3.85 0.72 7.88", "Si 0.00 0.74 7.89", "Si 3.85 3.07 8.09", "Si 0.00 3.10 8.11", "Si 5.78 13.30 8.53", "Si 1.92 13.30 8.53", "Si 3.85 10.09 8.79", "Si 5.78 15.66 8.84", "Si 1.92 15.66 8.84", "Si 0.00 10.05 8.95", "Si 0.00 12.34 9.50", "Si 3.85 12.35 9.50", "Si 1.93 6.80 9.69", "Si 5.77 6.80 9.69", "Si 1.99 9.12 9.84", "Si 5.71 9.12 9.84", "Si 3.85 3.54 10.39", "Si 0.00 3.62 10.41", "Si 3.85 5.87 10.72", "Si 0.00 5.97 10.79", "Si 5.80 0.26 11.13", "Si 1.90 0.26 11.13", "Si 5.79 2.67 11.41", "Si 1.91 2.67 11.41", "Si 0.00 12.66 11.86", "Si 3.85 12.83 11.86", "Si 2.62 9.58 12.04", "Si 5.08 9.58 12.04", "Si 3.85 15.18 12.05", "Si 0.00 15.06 12.06", "Si 1.98 11.71 12.81", "Si 5.71 11.71 12.81", "Si 3.85 6.40 13.07", "Si 0.00 6.65 13.13", "Si 2.04 7.83 13.51", "Si 5.66 7.83 13.51", "Si 5.80 3.38 13.69", "Si 1.90 3.38 13.69", "Si 3.85 0.03 14.26", "Si 0.00 15.82 14.26", "Si 0.00 4.63 14.42", "Si 3.85 4.50 14.44", "Si 5.80 1.29 14.65", "Si 1.90 1.29 14.65", "Si 1.99 11.23 15.15", "Si 5.71 11.23 15.15", "Si 2.61 8.94 15.51", "Si 5.08 8.94 15.51", "Si 0.00 14.35 16.12", "Si 3.85 14.48 16.15", "Si 0.00 11.99 16.17", "Si 3.85 12.17 16.21", "Si 0.00 4.84 16.87", "Si 3.85 4.79 16.89", "Si 5.80 1.54 16.93", "Si 1.90 1.54 16.93", "Si 5.80 15.13 17.26", "Si 1.90 15.13 17.26", "Si 1.98 8.19 17.69", "Si 5.72 8.19 17.69", "Si 3.85 2.56 17.69", "Si 0.00 2.61 17.70", "Si 1.93 5.81 17.87", "Si 5.77 5.81 17.87", "Si 0.00 11.45 18.48", "Si 3.85 11.47 18.49", "Si 0.00 9.09 18.67", "Si 3.85 9.11 18.81", "Si 5.78 14.63 19.48", "Si 1.92 14.63 19.48", "Si 5.78 12.30 19.57", "Si 1.92 12.30 19.57", "Si 3.85 2.10 20.00", "Si 0.00 2.10 20.00", "Si 1.91 5.34 20.26", "Si 5.79 5.34 20.26", "Si 3.85 15.63 20.35", "Si 0.00 15.63 20.36", "Si 1.92 3.06 20.94", "Si 5.78 3.06 20.94", "Si 0.00 8.62 21.03", "Si 3.85 8.62 21.12", "Si 3.85 6.26 21.23", "Si 0.00 6.28 21.33", "Si 5.78 11.84 21.85", "Si 1.92 11.84 21.85", "Si 5.79 9.52 22.12", "Si 1.91 9.52 22.12", "Si 3.85 15.15 22.62", "Si 0.00 15.14 22.63", "Si 3.85 12.80 22.83", "Si 0.00 12.77 22.86", "Si 1.92 2.57 23.27", "Si 5.78 2.57 23.27", "Si 3.85 5.79 23.53", "Si 1.92 0.21 23.59", "Si 5.78 0.21 23.59", "Si 0.00 5.82 23.69", "Si 0.00 3.53 24.24", "Si 3.85 3.52 24.25", "Si 5.77 9.08 24.43", "Si 1.93 9.08 24.43", "Si 5.71 6.75 24.58", "Si 1.99 6.75 24.58", "Si 3.85 12.33 25.13", "Si 0.00 12.26 25.16", "Si 3.85 10.00 25.47", "Si 0.00 9.90 25.54", "Si 1.90 15.61 25.88", "Si 5.80 15.61 25.88", "Si 1.91 13.21 26.15", "Si 5.79 13.21 26.15", "Si 0.00 3.22 26.61", "Si 3.85 3.04 26.61", "Si 2.62 6.29 26.79", "Si 5.08 6.29 26.79", "Si 3.85 0.69 26.80", "Si 0.00 0.81 26.81", "Si 5.71 4.16 27.55", "Si 1.98 4.16 27.55", "Si 3.85 9.47 27.81", "Si 0.00 9.22 27.88", "Si 5.66 8.05 28.25", "Si 2.04 8.05 28.25", "Si 1.90 12.49 28.43", "Si 5.80 12.49 28.43", "Si 3.85 15.84 29.01", "Si 0.00 0.05 29.01", "Si 0.00 11.24 29.16", "Si 3.85 11.37 29.18", "Si 1.90 14.58 29.39", "Si 5.80 14.58 29.39"]}, "notes_on_the_results": {"doubts": ["Few or none of the search's random starts led straight to this form, so a lower one may well exist.", "The grains are distorted even in their middles (an atom's neighbours lie up to 0.21 Å from their places), so the two boundaries interact. ", "Its other forms may differ from it only in their grains' thickness.", "In r²SCAN, HSE06 and PBEsol the cleaved cell is spin-polarised."]}, "run_times": ["search for the boundary's low forms, on Tersoff's potential for silicon (in LAMMPS) and the learned potential PET-MAD, 2 runs: 918 to 1,323 s each on 16 vCPUs (AMD EPYC).", "search for the boundary's low forms, on Kumagai's potential for silicon (in LAMMPS) and the learned potential PET-MAD, 2 runs: 992 to 1,235 s each on 16 vCPUs (AMD EPYC, Intel Xeon).", "r²SCAN relaxation of the bulk, in our DFT code (2 atoms): 4 s on 16 vCPUs (AMD EPYC).", "r²SCAN relaxation of one form of the boundary, with single points of it and of the perfect crystal, in our DFT code, 3 runs (176 to 192 atoms): 72 to 310 s each on 16 vCPUs (AMD EPYC, Intel Xeon 6975P-C, Intel Xeon Platinum 8375C).", "r²SCAN single points of the bicrystal and the perfect crystal, in our DFT code, 3 runs (176 to 192 atoms): 139 to 273 s each on 32 vCPUs (AMD EPYC, AMD EPYC 9755).", "search for the weakest cut, on the learned potential PET-MAD (176 atoms): 248 s on 16 vCPUs (AMD EPYC).", "r²SCAN relaxation and single point of the cleaved cell, in our DFT code, 2 runs (176 atoms): 1,466 to 5,255 s each on 32 vCPUs (AMD EPYC 9755, Intel Xeon).", "HSE06 relaxation of the bulk, in our DFT code (2 atoms): 17 s on 16 vCPUs (AMD EPYC).", "HSE06 single points of the bicrystal and the perfect crystal, in our DFT code (176 atoms): 34 s on one H100.", "HSE06 single point of the cleaved cell, in our DFT code (176 atoms): 48 s on one H100.", "PBEsol relaxation of the bulk, in our DFT code (2 atoms): 4 s on 16 vCPUs (AMD EPYC).", "PBEsol single points of the bicrystal and the perfect crystal, in our DFT code (176 atoms): 182 s on 16 vCPUs (AMD EPYC 9755).", "PBEsol single point of the cleaved cell, in our DFT code (176 atoms): 402 s on 32 vCPUs (AMD EPYC 9755).", "search for the perfect crystal's weakest flat cut, on the learned potential PET-MAD (44 atoms): 35 s on 8 vCPUs (AMD EPYC).", "r²SCAN relaxation and single point of the cleaved cell, in our DFT code (44 atoms): 272 s on 16 vCPUs (AMD EPYC)."]}